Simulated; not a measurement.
{"formula": "LiRhP4O12", "space_group": "C2/c", "property": "effective masses", "method": {"name": "r²SCAN without spin–orbit coupling or phonons, as the bare bands' conductivity masses, averaged over each edge's carriers at 300 K", "program": "The DFT code and BoltzTraP2 26.3.1"}, "notes": ["A carrier's mass is the harmonic mean over directions.", "The distance to the next band is the least at one k-point, among the states within 0.1 eV of the edge.", "A density-of-states mass gives the effective density of states at 300 K, and can lie under the conductivity mass where a band isn't parabolic.", "Values are capped at 50 mₑ. A heavier mass is only rough, and the interpolation's noise can make it far too light.", "Coordinates of k are in the reciprocal axes of the conventional cell.", "The remaining notes are on the crystal's structure and ground state.", "In our tests on compounds of Rh, Ir, Pd, Pt or Au with oxygen or a halogen, the gap in r²SCAN was typically 30 to 50% narrower than HSE06's, which may itself be too wide."], "caution": "Some of these results are doubtful; see the notes after them.", "values": {"electron_mass_mₑ": 1.2, "electron_masses_by_direction_mₑ": {"along c": 0.72, "along b": 0.96, "normal to the bc plane": "over 50"}, "electron_density_of_states_mass_mₑ": 2.5, "effective_density_of_conduction_states_at_300_K_per_cm3": 9.8e+19, "conduction_bottom_at": "Γ", "distance_to_the_next_conduction_band_eV": 0.37, "hole_mass_mₑ": 28, "hole_masses_by_direction_mₑ": {"at 12° from c": 17, "along b": 36, "at 12° from the normal to the bc plane": 47}, "hole_density_of_states_mass_mₑ": 22, "effective_density_of_valence_states_at_300_K_per_cm3": 2.5e+21, "valence_top_at": "zone-boundary point k = (1, 0, 0)", "distance_to_the_next_valence_band_eV": 0.0}, "structure": {"cell": {"a": 11.644, "b": 8.25, "c": 9.775, "beta": 117.57}, "sites": [["Li", "4e", 0, 0.5403, 0.25], ["Rh", "4c", 0.25, 0.25, 0], ["P", "8f", 0.0095, 0.2376, 0.4764], ["P", "8f", 0.1915, 0.0062, 0.6981], ["O", "8f", 0.0304, 0.3817, 0.4053], ["O", "8f", 0.0549, 0.2456, 0.9192], ["O", "8f", 0.0667, 0.1014, 0.1533], ["O", "8f", 0.1462, 0.1493, 0.5758], ["O", "8f", 0.2076, 0.4091, 0.8231], ["O", "8f", 0.2372, 0.0653, 0.8582]], "relaxed_in": "r²SCAN", "starting_structure": "a guess, made by putting other elements into another crystal's structure, and relaxing or resizing it with learned potentials"}, "ground_state": {"method": "r²SCAN", "program": "dft", "energy_above_hull_meV_per_atom": 6, "magnetic_order": "none"}, "notes_on_the_results": {"notes": ["Electrons, whose edge lies at Γ: 0.72 mₑ along c, 0.96 along b and 59 normal to the bc plane, with a harmonic mean of 1.22. Their density-of-states mass, with all bands and valleys, is 2.48 mₑ. At the edge's own wavevector, the next band lies 0.49 eV higher. Among the states within 0.1 eV of the edge, that vertical distance falls to about 0.37 eV.", "HSE06 puts the valence top at Γ, so the holes' masses may differ from these.", "With spin–orbit coupling the valence top is at Γ, so the holes' masses may differ from these.", "The gap of these bands, 2.13 eV, is well under HSE06's with spin–orbit coupling, 3.76, but HSE06 can overstate the gaps of such compounds, so either may be the nearer.", "A check of the slopes at some points suggests that the interpolation makes the holes about 12% too heavy."], "on_the_method": {"known_error": "We have no test on bands as narrow as its holes', whose masses depend strongly on the functional, and whose real carriers often hop as small polarons."}}, "run_times": {"this_property": ["r²SCAN single point with band energies, 5 runs (36 atoms, 30 k-points): from 23 s (bands at 44 k-points) to 4.5 min (bands at 320 k-points) on 16 vCPUs (Intel Xeon), summing to 8.5 min.", "BoltzTraP2, band interpolation and Boltzmann transport (36 atoms, 8 bands, 558 irreducible k-points): 7 s on 4 vCPUs (AMD EPYC).", "Together these used 2.3 vCPU-hours."]}}